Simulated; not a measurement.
{"title": "Diffusion of P through Ti, as an interstitial", "series": ["Light impurities in Ti, between the sites", "P in elemental metals, between the sites"], "method": "Plane-wave PAW DFT in VASP 6.6.1, in a neutral periodic cell of the ideal crystal, of fixed size, with no spin–orbit coupling. The supercells have no spin, though PBEsol tested the guest's main structures for a moment. The learned potentials PET-OMat-S 1.0 and PET-MAD-S 1.6 proposed structures and shaped the optimiser's steps, and give none of the values. r²SCAN relaxed them with quicker settings: a coarse 2×2×2 k-mesh, a smearing of 0.2 eV, a cutoff of 400 eV, and softer PAW datasets, some with fewer semicore shells. Those also gave the guest's force constants, by central differences with the host held still. Its final energies are single points at 500 eV, with the recommended or harder datasets, on a 5×5×4 mesh in the coarse mesh's density (Harris's energy), extrapolated from a smearing of 0.1 eV to none. For those each structure was given any symmetry that it had within 0.1 Å, and stretched to those datasets' lattice, which was relaxed at 800 eV. r²SCAN+rVV10, PBEsol and RPBE gave single points at those structures on the coarse mesh, stretched to each one's own lattice (for r²SCAN+rVV10 only to first order, by the pressure), and take r²SCAN's correction for the mesh and its force constants. Each relaxed its own gases and elements.", "search": "Between them the potentials found 13 forms and tried 127 paths. r²SCAN's runs on those that could matter numbered 24 for single points, 2 for relaxations and 4 for searches for saddles. Each new saddle that converged was followed down to its ends. Twenty random cases were searched again, harder and from another seed but with the same potentials. They gave no path that was over 0.02 eV (1%) lower. The guest may push out a host atom that stays near, but the crystal has no other defect. In a real film, grain boundaries are often much faster than the lattice.", "definitions": "A migration barrier is the highest saddle of the lowest path found on which the guest can travel without end in those directions, over its lowest form. Directions are on the conventional cell's three axes. The diffusivity is a lone interstitial's, from harmonic transition-state theory for each hop found, summed over the crystal's network of them. It counts only the guest's own vibrations, and leaves out the host's, tunnelling, recrossing, expansion, melting and changes of phase. The theory fails where a barrier is under a few kT, and an error of 0.1 eV is 0.75 decades at 400 °C. The activation energy and D₀ are those of the tangent to ln D against 1/kT. The permeability is the interstitials' steady flux times a film's thickness, with 1 bar of each named gas on one side and no guest on the other. It assumes a dilute solution, surfaces in equilibrium with the gases, and that no compound of the guest forms, so under a reactive gas it's only a coefficient, to be scaled down to the guest's real activity. A relaxation volume is the defect's swelling of the crystal at a fixed shape: the rise in the cell's pressure times its volume, over the bulk modulus for an even scaling of the perfect crystal. A free crystal's can differ much where the crystal is anisotropic or its atoms shift under pressure, and a small one even in sign. The strain energy is roughly what the even swelling would release, and hasn't been taken off.", "known_errors": "We found no sound measurement for this sort of guest and host, so these values are unchecked. In tests, a still finer mesh moved barriers by up to 0.04 eV (3%) in eight cases, harder datasets at 600 eV by up to 0.01 eV (1%) in six, and a self-consistent density by as much in five. The fine mesh's own correction can be 0.2 eV (about 10%), so the path that the coarse one chose may not be quite the lowest. The cell's size wasn't tested. Relaxation volumes come from the coarse mesh, and were up to 12% off for five interstitials, and probably about 20% for copper's vacancy, though one doubtful test gave 50%. A hop that seemed to lie well under the highest had only one single point, which can miss its top.", "host": {"name": "Ti", "structure": "hexagonal close-packed", "space_group": "P6_3/mmc (194)", "r²SCAN lattice constants, Å": [2.939, 2.939, 4.644], "r²SCAN bulk modulus, under a uniform stretch with no relaxation, GPa": 117, "supercell": "96 sites, about 12 Å or more from their images"}, "traps": "In r²SCAN, a vacancy binds this guest by 2.98 eV. With vacancies in equilibrium, r²SCAN has only about 10^-6 of the guests as interstitials at 400 °C. So a measured diffusivity would be that much lower, unless the guest moves faster with vacancies, which wasn't calculated. Such traps lower the effective diffusivity, but not the steady permeation by interstitials.", "values": {"migration barrier within the (0 0 1) plane, eV": {"static": {"r²SCAN": 0.76, "r²SCAN+rVV10": 0.74, "PBEsol": 0.48, "RPBE": 0.76}, "with zero-point energies": {"r²SCAN": 0.74, "r²SCAN+rVV10": 0.72, "PBEsol": 0.45, "RPBE": 0.74}}, "migration barrier in all three dimensions, eV": {"static": {"r²SCAN": 1.07, "r²SCAN+rVV10": 1.05, "PBEsol": 0.79, "RPBE": 1.09}, "with zero-point energies": {"r²SCAN": 1.05, "r²SCAN+rVV10": 1.02, "PBEsol": 0.76, "RPBE": 1.06}}, "agreement": "r²SCAN, r²SCAN+rVV10, PBEsol and RPBE put the lowest static barrier from 0.48 to 0.76 eV, a spread of 37% of r²SCAN's value. Only r²SCAN is at its own minimum and saddle, which may explain part of that.", "diffusivity in the fastest direction": {"direction, in r²SCAN at 400 °C": "within the (0 0 1) plane", "log₁₀ D, with D in m²/s": {"100 °C": {"r²SCAN": -15.9, "r²SCAN+rVV10": -15.6, "PBEsol": -12.0, "RPBE": -16.0}, "400 °C": {"r²SCAN": -11.3, "r²SCAN+rVV10": -11.1, "PBEsol": -9.2, "RPBE": -11.4}, "800 °C": {"r²SCAN": -9.1, "r²SCAN+rVV10": -9.0, "PBEsol": -7.9, "RPBE": -9.2}}, "activation energy at 400 °C, eV": {"r²SCAN": 0.77, "r²SCAN+rVV10": 0.75, "PBEsol": 0.48, "RPBE": 0.77}, "log₁₀ D₀ at 400 °C, with D₀ in m²/s": {"r²SCAN": -5.5, "r²SCAN+rVV10": -5.5, "PBEsol": -5.6, "RPBE": -5.6}}, "diffusivity in the slowest direction": {"direction, in r²SCAN at 400 °C": "along [0 0 1]", "log₁₀ D, with D in m²/s": {"100 °C": {"r²SCAN": -19.8, "r²SCAN+rVV10": -19.4, "PBEsol": -16.1, "RPBE": -20.3}, "400 °C": {"r²SCAN": -13.3, "r²SCAN+rVV10": -13.1, "PBEsol": -11.3, "RPBE": -13.6}, "800 °C": {"r²SCAN": -10.3, "r²SCAN+rVV10": -10.2, "PBEsol": -9.1, "RPBE": -10.5}}, "activation energy at 400 °C, eV": {"r²SCAN": 1.07, "r²SCAN+rVV10": 1.05, "PBEsol": 0.8, "RPBE": 1.11}, "log₁₀ D₀ at 400 °C, with D₀ in m²/s": {"r²SCAN": -5.3, "r²SCAN+rVV10": -5.3, "PBEsol": -5.3, "RPBE": -5.3}}, "log₁₀ of the permeability in the fastest direction, in atoms m⁻¹ s⁻¹": {"under P₂": {"100 °C": {"r²SCAN": 36.1, "r²SCAN+rVV10": 38.3, "PBEsol": 39.9, "RPBE": 29.2}, "400 °C": {"r²SCAN": 28.2, "r²SCAN+rVV10": 29.4, "PBEsol": 30.2, "RPBE": 24.3}, "800 °C": {"r²SCAN": 24.5, "r²SCAN+rVV10": 25.3, "PBEsol": 25.8, "RPBE": 22.1}}, "under PH₃ and H₂": {"100 °C": {"r²SCAN": 29.8, "r²SCAN+rVV10": 32.0, "PBEsol": 32.2, "RPBE": 25.1}, "400 °C": {"r²SCAN": 27.1, "r²SCAN+rVV10": 28.3, "PBEsol": 28.4, "RPBE": 24.4}, "800 °C": {"r²SCAN": 26.0, "r²SCAN+rVV10": 26.8, "PBEsol": 26.7, "RPBE": 24.3}}}}, "the lowest form, in r²SCAN": {"form": "The guest lies 2.05 Å from the nearest site, which is one of Ti.", "guest's nearest atoms' distances, Å": {"Ti": [2.32, 2.32, 2.32, 2.32, 2.32, 2.32]}, "guest's Bader charge, e": -2.02, "guest's Bader volume, Å³": 20.7, "quanta of the guest's vibrations, meV": [47, 47, 52], "relaxation volume, Å³": 21.1, "strain energy of the fixed cell, eV": 0.1, "atoms around the guest (x y z from it, Å)": "Ti 0.00 1.85 -1.40; Ti -1.60 -0.93 -1.40; Ti 1.60 -0.93 -1.40; Ti -1.60 0.93 1.40; Ti 1.60 0.93 1.40; Ti 0.00 -1.85 1.40; Ti -2.93 1.69 -1.16; Ti 2.93 1.69 -1.16"}, "the highest saddle for travel within the (0 0 1) plane, in r²SCAN": {"on a hop in which": "the guest moves 1.64 Å", "form": "The guest lies 1.43 Å from the nearest site, which is one of Ti. Sites with no atom of their own within 0.7 Å: Ti (1.4 Å from the guest), Ti (1.4 Å from the guest). An atom of Ti (2.3 Å from the guest) lies off the sites, or shares one. An atom of Ti (2.3 Å from the guest) lies off the sites, or shares one.", "guest's nearest atoms' distances, Å": {"Ti": [2.29, 2.29, 2.47, 2.47, 2.47, 2.47]}, "guest's Bader charge, e": -2.09, "guest's Bader volume, Å³": 22.0, "quanta of the guest's vibrations across the path, meV": [44, 56], "relaxation volume, Å³": 17.7, "strain energy of the fixed cell, eV": 0.07, "atoms around the guest (x y z from it, Å)": "Ti -1.24 0.72 -1.78; Ti 1.24 -0.72 1.78; Ti 0.71 -2.12 -1.06; Ti 2.19 0.44 -1.06; Ti -0.71 2.12 1.06; Ti -2.19 -0.44 1.06; Ti 0.68 2.96 -1.22; Ti -2.22 -2.07 -1.22; Ti 2.22 2.07 1.22; Ti -0.68 -2.96 1.22"}, "the highest saddle for travel in all three dimensions, in r²SCAN": {"on a hop in which": "the guest moves 1.35 Å", "form": "The guest lies 1.5 Å from the nearest site, which is one of Ti. Sites with no atom of their own within 0.7 Å: Ti (1.5 Å from the guest), Ti (1.5 Å from the guest). An atom of Ti (2.3 Å from the guest) lies off the sites, or shares one. An atom of Ti (2.3 Å from the guest) lies off the sites, or shares one.", "guest's nearest atoms' distances, Å": {"Ti": [2.27, 2.27, 2.45, 2.6, 2.6, 2.61]}, "guest's Bader charge, e": -1.95, "guest's Bader volume, Å³": 21.7, "quanta of the guest's vibrations across the path, meV": [36, 57], "relaxation volume, Å³": 17.7, "strain energy of the fixed cell, eV": 0.07, "atoms around the guest (x y z from it, Å)": "Ti 1.06 2.01 0.00; Ti -1.21 -1.92 0.00; Ti 2.12 -1.22 0.00; Ti -1.01 0.58 2.32; Ti -1.01 0.58 -2.32; Ti -2.26 1.31 0.00; Ti 2.01 0.53 2.28; Ti 0.55 -2.00 2.28; Ti 2.01 0.53 -2.28; Ti 0.55 -2.00 -2.28"}, "path": {"about": "These hops can be repeated without end, with any steps between forms that differ by under 0.35 Å, which are taken to have no barrier and aren't listed. Energies here are r²SCAN's with the quicker settings, which can be 0.1 eV or more off, over form A, which is the lowest. A form with no energy wasn't fully relaxed in DFT, and its shape may be a learned potential's. A is in none of these hops, so the barrier includes their forms' height over it, and reaching them from A may cost more.", "forms": {"A": {"energy, eV": 0.0, "form": "The guest lies 2.05 Å from the nearest site, which is one of Ti.", "guest's nearest atoms' distances, Å": {"Ti": [2.32, 2.32, 2.32, 2.32, 2.32, 2.32]}}, "B": {"energy, eV": null, "form": "The guest lies 1.81 Å from the nearest site, which is one of Ti.", "guest's nearest atoms' distances, Å": {"Ti": [2.29, 2.3, 2.31, 2.36, 2.37, 2.4, 2.97]}}, "C": {"energy, eV": null, "form": "The guest lies 1.65 Å from the nearest site, which is one of Ti. Sites with no atom of their own within 0.7 Å: Ti (1.7 Å from the guest), Ti (1.7 Å from the guest). An atom of Ti (2.3 Å from the guest) lies off the sites, or shares one. An atom of Ti (2.3 Å from the guest) lies off the sites, or shares one.", "guest's nearest atoms' distances, Å": {"Ti": [2.32, 2.32, 2.38, 2.38, 2.52, 2.52, 2.65, 2.65]}}}, "hops": [{"from": "B", "to": "C", "top, eV": null, "note": "No saddle was shown to join these forms. The path is a learned potential's or a straight one, which DFT checked only by single points."}, {"from": "C", "to": "C", "in which": "the guest moves 1.64 Å", "top, eV": 0.69}, {"from": "C", "to": "B", "top, eV": null, "note": "No saddle was shown to join these forms. The path is a learned potential's or a straight one, which DFT checked only by single points."}]}, "run_times": ["a perfect crystal, relaxed in r²SCAN in VASP, 3 runs (2 atoms): 49 to 251 s each on 32 vCPUs (AMD EPYC, Intel Xeon).", "a perfect crystal, relaxed in PBEsol in VASP, 2 runs (2 atoms): 106 to 151 s each on 32 vCPUs (AMD EPYC).", "a perfect crystal, relaxed in RPBE in VASP, 2 runs (2 atoms): 98 to 138 s each on 32 vCPUs (AMD EPYC, Intel Xeon).", "a perfect crystal, relaxed in r²SCAN+rVV10 in VASP, 2 runs (2 atoms): 206 to 262 s each on 32 vCPUs (AMD EPYC).", "a reference gas, relaxed in r²SCAN in VASP, with its vibrations, 3 runs (2 to 4 atoms): 186 to 377 s each on 16 vCPUs (AMD EPYC).", "a reference gas, relaxed in PBEsol in VASP, with its vibrations, 3 runs (2 to 4 atoms): 65 to 195 s each on 16 vCPUs (AMD EPYC, Intel Xeon).", "a reference gas, relaxed in RPBE in VASP, with its vibrations, 3 runs (2 to 4 atoms): 90 to 153 s each on 16 vCPUs (AMD EPYC).", "a reference gas, relaxed in r²SCAN+rVV10 in VASP, with its vibrations, 3 runs (2 to 4 atoms): 446 to 859 s each on 16 vCPUs (AMD EPYC).", "single points in r²SCAN and r²SCAN+rVV10 in VASP, with Bader charges by critic2, and r²SCAN's levels on the fine mesh, 6 runs (96 to 97 atoms): 5,446 to 9,937 s each on 32 vCPUs (AMD EPYC, Intel Xeon).", "a PBEsol single point in VASP, on the coarse mesh, 6 runs (96 to 97 atoms): 1,012 to 1,298 s each on 16 vCPUs (AMD EPYC, Intel Xeon).", "a RPBE single point in VASP, on the coarse mesh, 6 runs (96 to 97 atoms): 1,095 to 1,492 s each on 16 vCPUs (AMD EPYC, Intel Xeon).", "a search for forms and paths with the learned potential PET-OMat-S 1.0, which only proposes structures (97 atoms): 546 s on 8 vCPUs (AMD EPYC).", "a search for forms and paths with the learned potential PET-MAD-S 1.6, which only proposes structures (97 atoms): 796 s on 8 vCPUs (AMD EPYC).", "the choice of the next runs, with any further paths from the learned potential PET-OMat-S 1.0, 5 runs: 2 to 4 s each on 4 vCPUs (AMD EPYC).", "a r²SCAN single point in VASP, to screen a proposed structure, 24 runs (97 atoms): 784 to 1,963 s each on 16 vCPUs (AMD EPYC, Intel Xeon).", "a r²SCAN relaxation in VASP, with the guest's force constants, 2 runs (97 atoms): 2,745 to 5,704 s each on 32 vCPUs (AMD EPYC, Intel Xeon).", "a r²SCAN search for a saddle in VASP, with the guest's force constants and a descent to its ends, 4 runs (97 atoms): 4,355 to 12,896 s each on 32 vCPUs (AMD EPYC, Intel Xeon).", "PBEsol single points in VASP, with and without spin, 2 runs (97 atoms): 2,064 to 2,151 s each on 16 vCPUs (AMD EPYC, Intel Xeon)."]}